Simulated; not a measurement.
{"material": "P2/c ZnWO₄(010) on P4₂/mnm ZnF₂(100)", "family": "junctions of semiconductors and insulators", "design": {"substrate": "ZnF2", "film": "ZnWO4", "fit": 1}, "method": "One abrupt interface between two stoichiometric slabs in vacuum, at 0 K, with the film strained to the substrate. Indices are on the axes of each space group's standard setting. Each crystal was relaxed beforehand in r²SCAN+rVV10 in VASP. The learned potential PET-MAD ranked its faces and endings, and with D3 chose the arrangement, and but for magnetic metals and some other magnets set the film's thinning and inner displacements and each slab's far face, which DFT holds as they are. r²SCAN+rVV10 in our DFT code (PAW, 480 eV, dipole correction) relaxed up to 6 Å on each side of the interface, and the same atoms of each slab alone, for up to three pairs of endings. The values are those of the pair with the highest work of separation less the cost of its two cuts, which is the potential's less what the bare slabs gain in DFT. Band edges are those of the unstrained bulk crystals in HSE06, plus any spin–orbit shift from r²SCAN in VASP, lined up by the atoms' potentials in each slab's middle, and followed to the interface along any field there.", "check_against_measurements": {"summary": "The valence offsets were compared with published measurements on 103 pairs, whatever face was measured, and the conduction offsets on 40, many of them derived from measured gaps. They were 0.91 and 0.93 eV off (root mean square). Half of the valence offsets were within 0.38 eV, but 19 missed by over 1 eV, and the worst by 3.9 eV. Sorted afterwards, those with a face that is said to be made neutral by a partly filled plane, or with a warning of a field, did no better than predicting no change, and those with a gap of over 6 eV were about 1.2 eV off. The work and the dipole are unchecked. About a fifth of the library was added after this comparison: most of its magnets, ordered alloys and semimetals, every crystal of over 24 atoms, and those with Pr, Nd or a noble gas.", "properties": {"valence offset": {"bar": "missed, with a mean error in a change of 0.92 eV, against a bar of 0.35 and 1.76 for predicting no change", "least_change_taken_as_resolved": "0.95 eV"}, "conduction offset": {"bar": "missed, with a mean error in a change of 0.70 eV, against a bar of 0.35 and 1.42 for predicting no change", "least_change_taken_as_resolved": "0.95 eV"}}}, "warnings": ["Nothing tests how far the two crystals would react in time, or whether this interface could be grown. Other faces, endings or oxygen contents can give very different values."], "substrate": {"formula": "ZnF2", "space_group": "P4_2/mnm", "lattice_lengths_A": [4.683, 4.683, 3.132], "face": "(100)", "cells_in_the_ending": 1, "outer_planes_before_relaxing": "F, Zn at 0.9 Å, F at 1.8 Å, F at 2.3 Å", "on_the_relaxed_bare_face": "each element's outermost atom lies at a depth of 0.0 Å for F and 1.0 Å for Zn", "hse06_gap_eV": 6.15, "r2scan_rvv10_gap_without_spin_orbit_coupling_eV": 4.2, "spin_orbit_coupling_included": true, "bare_ionisation_energy_eV": 10.45, "bare_electron_affinity_eV": 4.3}, "film": {"formula": "ZnWO4", "space_group": "P2/c", "lattice_lengths_A": [4.661, 5.689, 4.908], "face": "(010)", "cells_in_the_ending": 1, "outer_planes_before_relaxing": "O₂, Zn at 0.3 Å, W at 1.1 Å, O₂ at 1.6 Å", "on_the_relaxed_bare_face": "each element's outermost atom lies at a depth of 0.0 Å for O, 0.5 Å for Zn and 1.1 Å for W", "note": "The lattice lengths are the unstrained crystal's, and the bare levels the strained film's.", "hse06_gap_eV": 4.35, "r2scan_rvv10_gap_without_spin_orbit_coupling_eV": 3.26, "spin_orbit_coupling_included": true, "bare_ionisation_energy_eV": 8.18, "bare_electron_affinity_eV": 3.83}, "fit": "2 cells of ZnWO₄(010) on 3 of ZnF₂(100), with [100] along [010], in 44.0 Å² and 168 atoms; the film is strained by +0.5% and −4.3% in the plane and +2.5% along its normal", "values": {"valence_offset_eV": 1.71, "conduction_offset_eV": -0.09, "work_of_separation_J_per_m2": 0.44, "shortest_distance_across_A": 2.11, "interface_dipole_eV": -0.57, "alignment": "between types I and II, as the two conduction edges are nearly level"}, "standard_errors": {}, "definitions": {"valence_offset_eV": "The film's valence edge less the substrate's.", "conduction_offset_eV": "The film's conduction edge less the substrate's.", "work_of_separation_J_per_m2": "The energy to part the interface into two relaxed slabs, with the film still strained.", "shortest_distance_across_A": "The shortest distance between an atom of the substrate and one of the film.", "interface_dipole_eV": "How far joining raises the film's levels against the substrate's, from where a common vacuum level puts them."}, "search": ["the learned potential PET-MAD, with D3's dispersion, relaxed 32 placings, and has a work of separation of 0.44 J/m² for this one", "ZnF₂ ends, before relaxing and in one cell of its face, in F, Zn at 0.9 Å, F at 1.8 Å, F at 2.3 Å", "ZnWO₄ ends, before relaxing and in one cell of its face, in O₂, Zn at 0.3 Å, W at 1.1 Å, O₂ at 1.6 Å"], "other_endings": [], "bonding": "shortest distance across 2.11 Å (O–Zn, the film's atom first); contacts within 1.17 times their covalent radii and 0.7 Å of both atoms' shortest: O–Zn 2.3 per nm² at 2.11 Å", "structure": {"cell_A": [[0.0, 4.683, 0.0], [-9.396, 0.0, 0.0], [0.0, 0.0, 56.0]], "symbols": "F Zn F F Zn F F Zn F F Zn F F Zn F F Zn F F Zn F F Zn F F Zn F F Zn F F Zn F F Zn F F Zn F F Zn F F Zn F F Zn F F Zn F F Zn F F Zn F F Zn F F Zn F F Zn F F Zn F F Zn F O O Zn W O O O O W Zn O O O O Zn W O O O O W Zn O O O O Zn W O O O O W Zn O O O O Zn W O O O O W Zn O O O O Zn W O O O O W Zn O O O O Zn W O O O O W Zn O O O O Zn W O O O O W Zn O O O O Zn W O O O O W Zn O O", "substrate_atoms": 72, "positions_from_the_learned_potential_A": [[-6.27, 1.72, 7.08], [-4.7, 2.31, 8.05], [-6.27, 3.37, 8.93], [-4.7, 0.97, 9.54], [-6.26, 0.01, 10.43], [-4.7, 3.75, 11.33], [-6.26, 1.41, 11.86], [-4.7, 2.34, 12.77], [-6.26, 3.26, 13.69], [-4.7, 0.92, 14.19], [-6.26, 0.0, 15.11], [-4.7, 3.76, 16.03], [-6.26, 1.42, 16.53], [-4.7, 2.34, 17.45], [-6.26, 3.26, 18.38], [-4.7, 0.92, 18.87], [-6.26, 0.0, 19.79], [-4.67, 3.74, 20.7], [-6.25, 1.34, 21.3], [-4.65, 2.37, 22.15], [-6.22, 3.37, 22.87], [-4.63, 1.06, 23.67], [-6.31, 0.1, 24.26], [-4.97, 4.31, 25.58], [-3.14, 1.72, 7.08], [-1.57, 2.31, 8.05], [-3.13, 3.37, 8.93], [-1.56, 0.97, 9.54], [-3.13, 0.01, 10.43], [-1.56, 3.75, 11.33], [-3.13, 1.41, 11.86], [-1.57, 2.34, 12.77], [-3.13, 3.26, 13.69], [-1.57, 0.92, 14.19], [-3.13, 0.0, 15.11], [-1.57, 3.76, 16.03], [-3.13, 1.42, 16.53], [-1.57, 2.34, 17.45], [-3.13, 3.26, 18.38], [-1.57, 0.92, 18.87], [-3.13, 0.0, 19.79], [-1.6, 3.72, 20.71], [-3.11, 1.4, 21.3], [-1.61, 2.33, 22.21], [-3.13, 3.34, 23.23], [-1.58, 1.02, 23.85], [-3.11, 4.63, 24.81], [-1.36, 3.63, 25.36], [-0.0, 1.72, 7.08], [-7.83, 2.31, 8.05], [-0.0, 3.37, 8.93], [-7.83, 0.97, 9.54], [-9.39, 0.01, 10.43], [-7.83, 3.75, 11.33], [-0.0, 1.41, 11.86], [-7.83, 2.34, 12.77], [0.0, 3.26, 13.69], [-7.83, 0.92, 14.19], [0.0, 0.0, 15.11], [-7.83, 3.76, 16.03], [0.0, 1.42, 16.53], [-7.83, 2.34, 17.45], [0.0, 3.26, 18.38], [-7.83, 0.92, 18.87], [0.0, 0.0, 19.79], [-7.83, 3.72, 20.64], [-0.03, 1.33, 21.31], [-7.83, 2.36, 22.06], [-0.04, 3.36, 22.83], [-7.88, 1.17, 23.66], [-9.36, 4.61, 24.33], [-7.79, 3.71, 24.94], [-0.23, 0.26, 48.92], [-1.98, 2.52, 48.92], [-3.45, 3.74, 48.39], [-1.1, 1.39, 47.86], [-2.56, 0.35, 47.28], [-4.35, 2.44, 47.28], [-1.98, 2.43, 46.13], [-0.23, 0.37, 46.13], [-3.45, 1.4, 45.61], [-1.11, 3.73, 44.88], [-4.19, 2.59, 44.5], [-2.72, 0.2, 44.51], [-0.38, 0.21, 43.1], [-1.83, 2.58, 43.1], [-3.46, 3.73, 42.75], [-1.11, 1.39, 41.97], [-2.6, 0.36, 41.48], [-4.31, 2.43, 41.48], [-1.96, 2.43, 40.31], [-0.25, 0.36, 40.3], [-3.46, 1.4, 39.81], [-1.11, 3.73, 39.03], [-4.18, 2.58, 38.68], [-2.73, 0.21, 38.69], [-0.38, 0.21, 37.27], [-1.83, 2.58, 37.27], [-3.46, 3.73, 36.92], [-1.11, 1.39, 36.14], [-2.6, 0.36, 35.65], [-4.31, 2.43, 35.65], [-1.96, 2.43, 34.48], [-0.25, 0.36, 34.47], [-3.46, 1.4, 33.98], [-1.11, 3.73, 33.2], [-4.18, 2.58, 32.85], [-2.73, 0.21, 32.86], [-0.38, 0.19, 31.44], [-1.85, 2.58, 31.42], [-3.46, 3.75, 31.07], [-1.1, 1.39, 30.32], [-2.58, 0.35, 29.8], [-4.31, 2.42, 29.85], [-1.99, 2.44, 28.63], [-0.23, 0.35, 28.63], [-3.47, 1.39, 28.13], [-1.13, 3.74, 27.42], [-4.34, 2.49, 27.09], [-2.7, 0.32, 26.89], [-4.93, 0.26, 48.92], [-6.68, 2.52, 48.92], [-8.15, 3.74, 48.39], [-5.8, 1.39, 47.86], [-7.26, 0.35, 47.28], [-9.05, 2.44, 47.28], [-6.68, 2.43, 46.13], [-4.93, 0.37, 46.13], [-8.15, 1.4, 45.61], [-5.81, 3.73, 44.88], [-8.89, 2.59, 44.5], [-7.41, 0.2, 44.51], [-5.07, 0.21, 43.1], [-6.53, 2.58, 43.1], [-8.15, 3.73, 42.75], [-5.81, 1.39, 41.97], [-7.3, 0.36, 41.48], [-9.01, 2.43, 41.48], [-6.66, 2.43, 40.31], [-4.95, 0.36, 40.3], [-8.15, 1.4, 39.81], [-5.81, 3.73, 39.03], [-8.88, 2.58, 38.68], [-7.42, 0.21, 38.69], [-5.07, 0.21, 37.27], [-6.53, 2.58, 37.27], [-8.15, 3.73, 36.92], [-5.81, 1.39, 36.14], [-7.3, 0.36, 35.65], [-9.01, 2.43, 35.65], [-6.66, 2.43, 34.48], [-4.95, 0.36, 34.47], [-8.15, 1.4, 33.98], [-5.81, 3.73, 33.2], [-8.88, 2.58, 32.85], [-7.42, 0.21, 32.86], [-5.07, 0.21, 31.46], [-6.53, 2.6, 31.47], [-8.15, 3.74, 31.08], [-5.8, 1.41, 30.35], [-7.29, 0.38, 29.85], [-9.02, 2.43, 29.84], [-6.67, 2.48, 28.69], [-4.91, 0.33, 28.7], [-8.14, 1.42, 28.13], [-5.8, 3.77, 27.46], [-8.98, 2.54, 27.06], [-7.25, 0.35, 27.04]], "relaxed_positions_A": [[-6.27, 1.72, 7.08], [-4.7, 2.31, 8.05], [-6.27, 3.37, 8.93], [-4.7, 0.97, 9.54], [-6.26, 0.01, 10.43], [-4.7, 3.75, 11.33], [-6.26, 1.41, 11.86], [-4.7, 2.34, 12.77], [-6.26, 3.26, 13.69], [-4.7, 0.92, 14.19], [-6.26, 0.0, 15.11], [-4.7, 3.76, 16.03], [-6.26, 1.42, 16.53], [-4.7, 2.34, 17.45], [-6.26, 3.26, 18.38], [-4.7, 0.92, 18.87], [-6.26, 0.0, 19.79], [-4.67, 3.73, 20.67], [-6.26, 1.35, 21.27], [-4.65, 2.38, 22.15], [-6.22, 3.4, 22.82], [-4.66, 1.08, 23.64], [-6.32, 0.1, 24.25], [-4.96, 4.31, 25.54], [-3.14, 1.72, 7.08], [-1.57, 2.31, 8.05], [-3.13, 3.37, 8.93], [-1.56, 0.97, 9.54], [-3.13, 0.01, 10.43], [-1.56, 3.75, 11.33], [-3.13, 1.41, 11.86], [-1.57, 2.34, 12.77], [-3.13, 3.26, 13.69], [-1.57, 0.92, 14.19], [-3.13, 0.0, 15.11], [-1.57, 3.76, 16.03], [-3.13, 1.42, 16.53], [-1.57, 2.34, 17.45], [-3.13, 3.26, 18.38], [-1.57, 0.92, 18.87], [-3.13, 0.0, 19.79], [-1.6, 3.72, 20.69], [-3.12, 1.4, 21.28], [-1.62, 2.33, 22.21], [-3.14, 3.36, 23.19], [-1.57, 1.02, 23.83], [-3.1, 4.61, 24.83], [-1.35, 3.58, 25.3], [-0.0, 1.72, 7.08], [-7.83, 2.31, 8.05], [-0.0, 3.37, 8.93], [-7.83, 0.97, 9.54], [-9.39, 0.01, 10.43], [-7.83, 3.75, 11.33], [-0.0, 1.41, 11.86], [-7.83, 2.34, 12.77], [0.0, 3.26, 13.69], [-7.83, 0.92, 14.19], [0.0, 0.0, 15.11], [-7.83, 3.76, 16.03], [0.0, 1.42, 16.53], [-7.83, 2.34, 17.45], [0.0, 3.26, 18.38], [-7.83, 0.92, 18.87], [0.0, 0.0, 19.79], [-7.83, 3.71, 20.63], [-0.04, 1.33, 21.29], [-7.83, 2.37, 22.06], [-0.05, 3.38, 22.78], [-7.89, 1.18, 23.65], [-9.36, 4.59, 24.32], [-7.78, 3.67, 24.88], [-0.22, 0.26, 48.91], [-1.97, 2.52, 48.91], [-3.45, 3.73, 48.37], [-1.1, 1.39, 47.84], [-2.55, 0.34, 47.27], [-4.35, 2.43, 47.27], [-1.98, 2.42, 46.12], [-0.23, 0.36, 46.11], [-3.45, 1.39, 45.59], [-1.1, 3.73, 44.87], [-4.19, 2.59, 44.49], [-2.71, 0.19, 44.49], [-0.37, 0.2, 43.08], [-1.83, 2.58, 43.08], [-3.45, 3.73, 42.73], [-1.1, 1.39, 41.96], [-2.6, 0.35, 41.46], [-4.31, 2.42, 41.46], [-1.96, 2.42, 40.29], [-0.25, 0.35, 40.28], [-3.45, 1.39, 39.79], [-1.1, 3.73, 39.01], [-4.18, 2.58, 38.67], [-2.72, 0.2, 38.67], [-0.37, 0.2, 37.25], [-1.83, 2.58, 37.25], [-3.45, 3.73, 36.9], [-1.1, 1.39, 36.13], [-2.6, 0.35, 35.63], [-4.31, 2.42, 35.63], [-1.96, 2.42, 34.46], [-0.25, 0.35, 34.45], [-3.45, 1.39, 33.96], [-1.1, 3.73, 33.18], [-4.18, 2.58, 32.84], [-2.72, 0.2, 32.84], [-0.36, 0.19, 31.41], [-1.84, 2.56, 31.4], [-3.44, 3.74, 31.05], [-1.09, 1.38, 30.29], [-2.56, 0.34, 29.76], [-4.29, 2.41, 29.81], [-1.98, 2.43, 28.6], [-0.22, 0.34, 28.6], [-3.46, 1.38, 28.11], [-1.12, 3.73, 27.41], [-4.32, 2.48, 27.06], [-2.67, 0.31, 26.86], [-4.92, 0.26, 48.91], [-6.67, 2.52, 48.91], [-8.15, 3.73, 48.37], [-5.8, 1.39, 47.84], [-7.25, 0.34, 47.27], [-9.04, 2.43, 47.27], [-6.67, 2.42, 46.12], [-4.93, 0.36, 46.11], [-8.15, 1.39, 45.59], [-5.8, 3.73, 44.87], [-8.89, 2.59, 44.49], [-7.41, 0.19, 44.49], [-5.07, 0.2, 43.08], [-6.52, 2.58, 43.08], [-8.15, 3.73, 42.73], [-5.8, 1.39, 41.96], [-7.29, 0.35, 41.46], [-9.0, 2.42, 41.46], [-6.65, 2.42, 40.29], [-4.94, 0.35, 40.28], [-8.15, 1.39, 39.79], [-5.8, 3.73, 39.01], [-8.87, 2.58, 38.67], [-7.42, 0.2, 38.67], [-5.07, 0.2, 37.25], [-6.52, 2.58, 37.25], [-8.15, 3.73, 36.9], [-5.8, 1.39, 36.13], [-7.29, 0.35, 35.63], [-9.0, 2.42, 35.63], [-6.65, 2.42, 34.46], [-4.94, 0.35, 34.45], [-8.15, 1.39, 33.96], [-5.8, 3.73, 33.18], [-8.87, 2.58, 32.84], [-7.42, 0.2, 32.84], [-5.05, 0.2, 31.43], [-6.53, 2.58, 31.44], [-8.13, 3.73, 31.06], [-5.79, 1.39, 30.32], [-7.28, 0.37, 29.81], [-9.0, 2.41, 29.81], [-6.66, 2.46, 28.66], [-4.9, 0.33, 28.67], [-8.13, 1.41, 28.1], [-5.8, 3.76, 27.45], [-8.96, 2.54, 27.03], [-7.26, 0.34, 26.99]], "largest_force_eV_per_A": 0.073}, "run_times": ["structure search with the learned potential PET-MAD and D3 (168 atoms): 409 s on 16 vCPUs (AMD EPYC).", "r²SCAN+rVV10 potentials and edges of a bulk crystal in our DFT code, 2 runs (6 to 12 atoms): 5 to 11 s each on 16 vCPUs (AMD EPYC, Intel Xeon).", "HSE06 band edges of a bulk crystal in our DFT code, 2 runs (6 to 12 atoms): 7 to 9 s each on 16 vCPUs (AMD EPYC).", "r²SCAN+rVV10 relaxation of a slab in our DFT code, 3 runs (72 to 168 atoms): 80 to 274 s each on 16 vCPUs (AMD EPYC).", "r²SCAN+rVV10 single point of a slab in our DFT code, 3 runs (72 to 168 atoms): 26 to 275 s each on 16 vCPUs (AMD EPYC, Intel Xeon)."]}